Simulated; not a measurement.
{"reaction": "Rh(CH2CHCH2)3 + Si2H6 → Rh(CH2CHCH2)2(SiH3) + SiH3CH2CHCH2", "what": "Silylation in the gas: CH2CHCH2 on Rh changes places with SiH3 on the Si of Si2H6.", "abbreviations": {"CH2CHCH2": "allyl"}, "about": "One reaction of two uncharged molecules in the gas. The first is a precursor for atomic layer or chemical vapour deposition, a fragment of one or the product of its earlier exchanges, and the other a co-reactant, etchant, by-product or radical that it may meet. Such reactions run where doses overlap, and are only analogues of those on a surface. The reaction was listed by rule, so the same pair may react faster in another way, and its molecules may never have been made. Each is taken as a monomer, though some, such as BH3 and many of Al's, dimerise. Formulas show which atoms are joined, and no multiple bonds.", "method": {"program": "PySCF 2.15.1, in Gaussian basis sets with density fitting. Elements beyond Kr have scalar-relativistic core potentials, and lighter ones no relativity.", "search": "The learned potential OrbMol-v2 searched each molecule's shapes, conformers and spins. It sought the path from random guesses with the bonds half made, and by drawing the free molecules together, and followed each saddle down on both sides. Isomers of one complex are taken to interconvert freely.", "structures": "The lowest few forms of each molecule and the lowest path's saddles were relaxed in ωB97X-D3(BJ), in def2-TZVP with def2-SVP on C and H. So were that path's intermediates, and the reactants' complex and the deepest one where the potential binds them by over 34 kJ/mol, in one whole spin. That functional also gave the harmonic vibrations (by finite differences), the dipoles, the Mayer bond orders and the Hirshfeld charges, whose free atoms are spherical, spin-restricted Hartree–Fock ones.", "energies": "Single points on those structures in def2-TZVPD, with no counterpoise correction. ωB97M-V is the main method, and each molecule has the spin that is lowest in it. Open shells are unrestricted, and so is a singlet saddle, pair's complex or molecule with a partly filled d shell, where ωB97X-D3(BJ) finds that lower. Those states were tested for stability only in that functional, from which the others start. The d⁰ molecules of Cr, Ru and Os were tested too, unless a doubt says otherwise, but are taken as open shells only where all four functionals prefer that by 8 kJ/mol or more, since exact exchange favours it. Other singlet molecules are restricted and untested. r²SCAN has no exact exchange, and usually puts barriers too low. Spin–orbit coupling is left out, but for the levels of free O, OH and halogen atoms, which are from separate first-order PBE0 runs in our DFT code.", "thermal_terms": "Ideal gases at 1 bar, of rigid rotors with unscaled harmonic vibrations, each in one conformer. The entropy of modes under about 100 cm⁻¹ is damped by Grimme's formula. All the methods share these terms.", "rates": "Transition-state theory from the free reactants over each saddle, with Eckart's tunnelling. That is in series with their meeting, as hard spheres 5 Å across, and with the products' parting, by detailed balance with such a meeting (or for a single product, with its falling apart at kT/h). They're forward rates, in the limit of high pressure, with any complex in a steady state. An error of 10 kJ/mol changes one eightfold at 300 °C. The shared entropies' error can be tenfold too, and isn't in the spread."}, "known_errors": ["Against measurements on small molecules, ωB97M-V missed three of our five marks. Its reaction enthalpies are off by 7 kJ/mol on average (8%) in 27 cases with no transition metal, which passed, and by 20 (24%) in 14 with one, which missed. Its 16 rates of abstraction are off threefold on average, which passed. Its 12 other rates are off twentyfold, and their changes between like cases by 106%, which missed. The worst are its only two of transition metals: Ti(NMe2)4 with NH3 is ten million times too slow, for no known reason, and Fe(CO)4 with H2, which changes spin, 20,000 times too fast. Its 20 activation energies are off by 7 kJ/mol (42%), which missed. In that order CCSD(T), which lacks that Ti case, is off by 6%, 16%, elevenfold, eightfold and 21%. Four more cases have no calculated rate. Nearly all the rates are of silanes and germanes, and none is of Mo, W, Ru, Rh or Ir, nor of an exchange between centres, a silylation, an addition to an oxo or a transfer of O.", "In 47 random cases with a rate, most of them small, a separate search from other random starts gave one over ten times higher in 1 (2%), by 300,000 times, and over ten times lower in 2.", "DFT refines only the potential's lowest saddle for a stage, unless that fails. "], "molecules": {"Rh(CH2CHCH2)3": {"spin": "singlet", "reacting_bonds": ["Rh–C 2.13 Å, order 0.49; summed over that group's 3 donor atoms, 1.77"], "charges_e": ["Rh +0.39"], "dipole_D": 0.42, "symmetry_number": 1}, "Si2H6": {"spin": "singlet", "reacting_bonds": ["Si–Si 2.33 Å, order 0.95"], "charges_e": ["Si +0.20"], "dipole_D": 0.0, "symmetry_number": 6}, "Rh(CH2CHCH2)2(SiH3)": {"spin": "singlet", "reacting_bonds": ["Rh–Si 2.28 Å, order 0.89"], "charges_e": ["Rh +0.23"], "dipole_D": 2.02, "symmetry_number": 1}, "SiH3CH2CHCH2": {"spin": "singlet", "reacting_bonds": ["Si–C 1.88 Å, order 1.03"], "charges_e": ["Si +0.31"], "dipole_D": 0.57, "symmetry_number": 1}}, "reaction_enthalpy_at_298_K_kJ_mol": {"ωB97M-V": -56.8, "PW6B95-D3(BJ)": -51.5, "PBE0-D3(BJ)": -46.3, "r²SCAN-D4": -36.4, "range": "20.4 kJ/mol, 43% of their mean size", "signs": "agree"}, "of_which_zero_point_kJ_mol": 0.9, "reaction_entropy_at_298_K_J_mol_K": 31.1, "ωB97M-V_reaction_free_energy_at_1_bar_kJ_mol": {"100 °C": -68.1, "200 °C": -70.6, "300 °C": -73.0, "400 °C": -75.2}, "paths": [{"whole_spin": "singlet", "tries": 230, "path": "The lowest found. A lower one may exist.", "stages": [{"saddle_between": "the reactants' complex and the products' complex, by descents on the potential, whose saddle is like this one", "imaginary_mode_cm-1": "134i", "enthalpy_over_the_free_reactants_at_298_K_kJ_mol": {"ωB97M-V": 38.2, "PW6B95-D3(BJ)": 36.7, "PBE0-D3(BJ)": 37.5, "r²SCAN-D4": 45.0, "range": "8.3 kJ/mol, 21% of their mean size", "signs": "agree"}, "of_which_zero_point_kJ_mol": 10.8, "entropy_at_298_K_J_mol_K": -176.8, "parting": ["Rh–C 2.11 Å, order 0.54; summed over that group's 3 donor atoms, 1.42", "Si–Si 3.09 Å, order 0.10"], "forming": ["Rh–Si 2.31 Å, order 0.85", "Si–C 2.08 Å, order 0.74"], "other_bonds_between_the_two": ["Rh–Si 2.66 Å, order 0.35"], "charge_on_the_first_reactants_atoms_e": 0.14, "structure_Å": "Rh 0.00 0.00 0.00; C -0.55 -0.05 2.39; H 0.33 -0.62 2.70; H -0.79 0.86 2.96; C -1.50 -0.60 1.56; H -2.46 -0.07 1.46; C -1.20 -1.64 0.60; H -2.01 -1.97 -0.04; H -0.54 -2.44 0.93; C 2.07 -2.61 2.26; H 1.60 -3.54 1.91; H 2.51 -2.62 3.26; C 2.12 -1.52 1.48; H 2.60 -0.62 1.87; C 1.57 -1.42 0.10; H 1.25 -2.41 -0.26; H 2.36 -1.06 -0.57; C -0.76 2.19 -0.57; H -1.49 2.87 -0.10; H -0.55 2.51 -1.60; C 0.48 2.04 0.21; H 0.51 2.35 1.25; C 1.60 1.49 -0.42; H 1.72 1.54 -1.50; H 2.52 1.35 0.16; Si -2.25 0.86 -1.13; H -2.60 1.69 -2.31; H -3.29 1.14 -0.10; H -2.50 -0.53 -1.59; Si 0.19 -0.70 -2.19; H 1.59 -0.77 -2.70; H -0.48 0.27 -3.12; H -0.44 -2.02 -2.48"}], "lowest_complexes_found": [{"what": "the products' complex", "enthalpy_over_the_free_reactants_at_298_K_kJ_mol": {"ωB97M-V": -79.9, "PW6B95-D3(BJ)": -70.7, "PBE0-D3(BJ)": -69.8, "r²SCAN-D4": -59.8, "range": "20.1 kJ/mol, 29% of their mean size", "signs": "agree"}, "entropy_at_298_K_J_mol_K": -179.3, "parting": ["Rh–C 2.22 Å, order 0.57; summed over that group's 3 donor atoms, 1.03", "Si–Si 3.96 Å, order 0.00"], "forming": ["Rh–Si 2.33 Å, order 0.83", "Si–C 1.88 Å, order 1.04"], "other_bonds_between_the_two": ["C–Si 2.86 Å, order 0.12", "C–Si 2.76 Å, order 0.15"], "charge_on_the_first_reactants_atoms_e": 0.11}]}], "rates": {"°C": [100, 200, 300, 400], "log10_rate_constant_cm3_per_molecule_and_s": {"ωB97M-V": [-21.1, -19.9, -19.1, -18.5], "PW6B95-D3(BJ)": [-20.9, -19.7, -18.9, -18.4], "PBE0-D3(BJ)": [-21.0, -19.8, -19.0, -18.4], "r²SCAN-D4": [-22.0, -20.6, -19.7, -19.0], "range": [1.1, 0.9, 0.8, 0.6]}, "ωB97M-V_log10_chance_per_collision": [-11.6, -10.4, -9.7, -9.1], "ωB97M-V_limited_at_300_°C_by": "a saddle", "ωB97M-V_tunnelling_factor_at_the_highest_saddle": [1.0, 1.0, 1.0, 1.0]}, "run_times": ["search over shapes, conformers and spins, with the learned potential OrbMol-v2 (25 atoms): 241 s on 16 vCPUs (AMD EPYC).", "ωB97X-D3(BJ) relaxations and vibrations, and single points in four functionals, in PySCF, 2 runs (21 to 25 atoms): 1,849 to 2,402 s each on 8 vCPUs (AMD EPYC).", "search over shapes, conformers and spins, with the learned potential OrbMol-v2, 3 runs (8 to 21 atoms): 16 to 121 s each on 4 vCPUs (Intel Xeon).", "ωB97X-D3(BJ) relaxations and vibrations, and single points in four functionals, in PySCF, 2 runs (8 to 12 atoms): 60 to 223 s each on 4 vCPUs (AMD EPYC, Intel Xeon).", "search for a reaction's path, with the learned potential OrbMol-v2, 2 runs (33 atoms): 1,061 to 1,597 s each on 16 vCPUs (Intel Xeon).", "ωB97X-D3(BJ) saddle search and vibrations, and single points in four functionals, in PySCF (33 atoms): 4,050 s on 16 vCPUs (AMD EPYC).", "ωB97X-D3(BJ) relaxation of a complex, its vibrations, and single points in four functionals, in PySCF (33 atoms): 4,852 s on 16 vCPUs (AMD EPYC)."]}